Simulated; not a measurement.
{"material": "R-3m RbDyO₂(10-14) on I-42d SiO₂(110)", "family": "junctions of semiconductors and insulators", "design": {"substrate": "SiO2 I-42d", "film": "RbDyO2", "fit": 1}, "method": "One abrupt interface between two stoichiometric slabs in vacuum, at 0 K, with the film strained to the substrate. Indices are on the axes of each space group's standard setting. Each crystal was relaxed beforehand in r²SCAN+rVV10 in VASP. The learned potential PET-MAD ranked its faces and endings, and with D3 chose the arrangement, and but for magnetic metals and some other magnets set the film's thinning and inner displacements and each slab's far face, which DFT holds as they are. r²SCAN+rVV10 in our DFT code (PAW, 480 eV, dipole correction) relaxed up to 6 Å on each side of the interface, and the same atoms of each slab alone, for up to three pairs of endings. The values are those of the pair with the highest work of separation less the cost of its two cuts, which is the potential's less what the bare slabs gain in DFT. That pair's bare substrate is then looked up in a table, made once beforehand, of the slabs that this library's calculations relaxed for the same cut of that face. The lowest in the same cell and on the same k-mesh is taken, unless one on another mesh, or in a smaller cell that tiles this one, is clearly lower. Any with more paired anions is passed over. The table's slab is run as it stands, in this cell and on this k-mesh, and here it's 0.98 J/m² lower than the search's own. So the work of separation, the substrate's bare levels and the dipole are that slab's. The bare film is the search's own, and may not be its lowest. The field that carries the joined cell's band edges to the interface is still fitted with the search's own slab. Band edges are those of the unstrained bulk crystals in HSE06, plus any spin–orbit shift, lined up by the atoms' potentials in each slab's middle, and followed to the interface along any field there. The spin–orbit shifts of RbDyO₂ are from r²SCAN in VASP.", "check_against_measurements": {"summary": "The valence offsets were compared with published measurements on 103 pairs, whatever face was measured, and the conduction offsets on 40, many of them derived from measured gaps. They were 0.91 and 0.93 eV off (root mean square). Half of the valence offsets were within 0.38 eV, but 19 missed by over 1 eV, and the worst by 3.9 eV. Sorted afterwards, those with a face that is said to be made neutral by a partly filled plane, or with a warning of a field, did no better than predicting no change, and those with a gap of over 6 eV were about 1.2 eV off. The work and the dipole are unchecked. About a fifth of the library was added after this comparison: most of its magnets, ordered alloys and semimetals, every crystal of over 24 atoms, and those with Pr, Nd or a noble gas.", "properties": {"valence offset": {"bar": "missed, with a mean error in a change of 0.92 eV, against a bar of 0.35 and 1.76 for predicting no change", "least_change_taken_as_resolved": "0.95 eV"}, "conduction offset": {"bar": "missed, with a mean error in a change of 0.70 eV, against a bar of 0.35 and 1.42 for predicting no change", "least_change_taken_as_resolved": "0.95 eV"}}}, "known_limit": "Where our DFT code holds a lanthanide's 4f shell in the core, it uses pslibrary's PAW files with an added f projector. That projector was set by agreement with VASP, so a repeat in VASP isn't wholly independent. Our DFT code often warns that a k-mesh, which is shifted off Γ, lacks the crystal's symmetry. For 107 bulk crystals with that warning, the HSE06 gaps were within 0.1 eV of VASP's. Its effect on the slabs is untested.", "warnings": ["The 4f electrons of Dy are held in the core, as for a trivalent atom, by pslibrary's PAW files with an added f projector that was set by agreement with VASP.", "Nothing tests how far the two crystals would react in time, or whether this interface could be grown. Other faces, endings or oxygen contents can give very different values."], "caution": "Some of these results are doubtful; see the notes after them.", "substrate": {"formula": "SiO2", "space_group": "I-42d", "lattice_lengths_A": [4.886, 4.886, 7.298], "face": "(110)", "cells_in_the_ending": 1, "outer_planes_before_relaxing": "O, Si at 0.5 Å, O at 1.0 Å, O at 1.7 Å", "on_the_relaxed_bare_face": "each element's outermost atom lies at a depth of 0.0 Å for O and 1.2 Å for Si", "hse06_gap_eV": 7.83, "r2scan_rvv10_gap_without_spin_orbit_coupling_eV": 6.53, "spin_orbit_coupling_included": false, "bare_ionisation_energy_eV": 9.66, "bare_electron_affinity_eV": 1.83}, "film": {"formula": "RbDyO2", "space_group": "R-3m", "lattice_lengths_A": [3.466, 3.466, 19.428], "face": "(10-14)", "cells_in_the_ending": 1, "outer_planes_before_relaxing": "RbDyO, O at 0.5 Å, RbDyO at 2.7 Å", "on_the_relaxed_bare_face": "each element's outermost atom lies at a depth of 0.0 Å for Rb, 0.3 Å for O and 0.6 Å for Dy", "note": "The lattice lengths are the unstrained crystal's, and the bare levels the strained film's.", "hse06_gap_eV": 5.04, "r2scan_rvv10_gap_without_spin_orbit_coupling_eV": 4.04, "spin_orbit_coupling_included": true, "bare_ionisation_energy_eV": 4.36, "bare_electron_affinity_eV": -0.68}, "fit": "2 cells of RbDyO₂(10-14) on 2 of SiO₂(110), with [1-210] along [1-10], in 50.4 Å² and 130 atoms; the film is strained by −0.3% and −4.1% in the plane and +1.9% along its normal", "values": {"valence_offset_eV": 3.56, "conduction_offset_eV": 0.77, "work_of_separation_J_per_m2": 1.22, "shortest_distance_across_A": 1.6, "interface_dipole_eV": -1.74, "alignment": "staggered (type II), with the lower conduction edge in SiO₂ and the higher valence edge in RbDyO₂"}, "standard_errors": {}, "definitions": {"valence_offset_eV": "The film's valence edge less the substrate's.", "conduction_offset_eV": "The film's conduction edge less the substrate's.", "work_of_separation_J_per_m2": "The energy to part the interface into two relaxed slabs, with the film still strained.", "shortest_distance_across_A": "The shortest distance between an atom of the substrate and one of the film.", "interface_dipole_eV": "How far joining raises the film's levels against the substrate's, from where a common vacuum level puts them."}, "search": ["the learned potential PET-MAD, with D3's dispersion, relaxed 32 placings, and has a work of separation of 2.27 J/m² for this one, against its own bare slabs", "SiO₂ ends, before relaxing and in one cell of its face, in O, Si at 0.5 Å, O at 1.0 Å, O at 1.7 Å", "RbDyO₂ ends, before relaxing and in one cell of its face, in RbDyO, O at 0.5 Å, RbDyO at 2.7 Å", "the potential has no spin, and was given Y in place of Dy"], "other_endings": [], "bonding": "shortest distance across 1.60 Å (O–Si, the film's atom first); contacts within 1.17 times their covalent radii and 0.7 Å of both atoms' shortest: O–Si 2.0 per nm² at 1.60 Å, Dy–O 2.0 per nm² at 2.29 Å, Rb–O 9.9 per nm² at 2.91–3.29 Å, Rb–Si 2.0 per nm² at 3.80 Å", "structure": {"cell_A": [[4.75, 5.017, 0.0], [-5.3, 5.017, 0.0], [0.0, 0.0, 53.76]], "symbols": "O Si O O Si O O Si O O Si O O Si O O Si O O Si O O Si O O Si O O Si O O Si O O Si O O Si O O Si O O Si O O Si O O Si O O Si O O Si O O Si O O Si O O Si O O Rb Dy O O Rb Dy O O Rb Dy O O Rb Dy O O Rb Dy O O Rb Dy O O Rb Dy O O Rb Dy O O Rb Dy O O Rb Dy O O Rb Dy O O Rb Dy O O Rb Dy O O Rb Dy O O Rb Dy O O Rb Dy O", "substrate_atoms": 66, "positions_from_the_learned_potential_A": [[0.73, 2.08, 7.02], [1.91, 2.48, 7.88], [2.5, 3.94, 8.16], [-2.57, 6.5, 8.84], [-2.77, 4.99, 9.37], [0.75, 4.74, 9.9], [3.26, 4.74, 10.59], [-5.29, 5.02, 11.12], [0.19, 1.53, 11.61], [0.05, 4.03, 12.36], [-0.14, 2.51, 12.85], [-1.92, 7.26, 13.34], [0.86, 2.24, 14.09], [2.38, 2.51, 14.58], [2.56, 4.03, 15.07], [-2.6, 6.54, 15.81], [-2.79, 5.02, 16.3], [0.73, 4.75, 16.8], [3.24, 4.75, 17.54], [-5.3, 5.02, 18.03], [0.19, 1.53, 18.52], [0.05, 4.03, 19.27], [-0.14, 2.51, 19.76], [-1.91, 7.14, 20.22], [0.9, 2.27, 21.01], [-2.87, 7.49, 21.46], [2.87, 3.99, 21.89], [-2.56, 6.56, 22.77], [-2.75, 5.07, 23.38], [0.87, 4.36, 23.37], [3.37, 4.88, 24.36], [-0.15, 0.73, 25.02], [-0.26, 2.33, 24.7], [0.45, 7.1, 7.02], [1.63, 7.49, 7.88], [-2.53, 3.94, 8.16], [2.46, 6.5, 8.84], [2.25, 4.99, 9.37], [-4.27, 4.74, 9.9], [-1.76, 4.74, 10.59], [-0.26, 5.02, 11.12], [-0.09, 6.55, 11.61], [-0.22, 9.05, 12.36], [-0.41, 7.53, 12.85], [-1.65, 2.24, 13.34], [0.59, 7.26, 14.09], [-2.65, 2.51, 14.58], [-2.46, 4.03, 15.07], [2.43, 6.54, 15.81], [2.24, 5.02, 16.3], [-4.3, 4.75, 16.8], [-1.79, 4.75, 17.54], [-0.27, 5.02, 18.03], [-0.09, 6.54, 18.52], [-0.22, 9.05, 19.27], [-0.41, 7.53, 19.76], [-1.64, 2.34, 20.35], [0.56, 7.23, 21.0], [2.03, 7.55, 21.53], [-2.75, 4.02, 22.17], [2.34, 6.5, 22.71], [2.35, 4.94, 23.09], [-4.09, 5.1, 24.32], [-1.54, 4.68, 24.4], [-0.05, 3.96, 24.64], [0.55, 4.57, 25.95], [-3.18, 5.33, 46.36], [4.06, 5.62, 46.74], [1.38, 8.15, 46.04], [-1.06, 3.32, 45.89], [1.45, 8.08, 43.87], [-3.74, 5.86, 43.64], [-1.02, 3.28, 43.59], [3.57, 6.08, 43.24], [-1.07, 3.33, 41.26], [0.91, 8.59, 40.96], [3.56, 6.08, 40.96], [1.07, 1.3, 40.67], [3.59, 6.05, 38.65], [-1.55, 3.79, 38.36], [1.1, 1.27, 38.36], [0.43, 9.04, 38.07], [1.13, 1.25, 36.05], [3.11, 6.51, 35.76], [0.46, 9.01, 35.75], [-2.03, 4.24, 35.46], [0.49, 8.99, 33.45], [0.65, 1.71, 33.15], [-2.0, 4.21, 33.15], [2.63, 6.96, 32.86], [-2.04, 4.22, 30.9], [-0.02, 9.41, 30.24], [2.56, 7.01, 30.46], [0.1, 2.18, 30.07], [2.55, 7.09, 28.14], [-0.84, 7.37, 25.8], [2.06, 4.92, 27.74], [-0.17, 0.43, 26.59], [-0.81, 7.84, 46.36], [1.69, 3.11, 46.74], [-1.0, 5.64, 46.04], [1.31, 5.83, 45.89], [-0.93, 5.57, 43.87], [-1.37, 8.37, 43.64], [1.35, 5.79, 43.59], [1.19, 3.57, 43.24], [1.31, 5.84, 41.26], [-1.46, 6.08, 40.96], [1.19, 3.57, 40.96], [3.44, 3.81, 40.67], [1.22, 3.54, 38.65], [0.83, 6.29, 38.36], [3.48, 3.78, 38.36], [-1.94, 6.53, 38.07], [3.5, 3.76, 36.05], [0.74, 4.0, 35.76], [-1.91, 6.5, 35.75], [0.34, 6.75, 35.46], [-1.88, 6.48, 33.45], [3.02, 4.21, 33.15], [0.37, 6.72, 33.15], [0.25, 4.45, 32.86], [0.37, 6.74, 30.92], [-2.34, 6.98, 30.21], [0.2, 4.51, 30.58], [2.44, 4.79, 30.01], [-0.01, 4.6, 28.43], [-2.58, 4.76, 27.24], [0.03, 2.48, 27.89], [2.22, 2.69, 27.59]], "relaxed_positions_A": [[0.73, 2.08, 7.02], [1.91, 2.48, 7.88], [2.5, 3.94, 8.16], [-2.57, 6.5, 8.84], [-2.77, 4.99, 9.37], [0.75, 4.74, 9.9], [3.26, 4.74, 10.59], [-5.29, 5.02, 11.12], [0.19, 1.53, 11.61], [0.05, 4.03, 12.36], [-0.14, 2.51, 12.85], [-1.92, 7.26, 13.34], [0.86, 2.24, 14.09], [2.38, 2.51, 14.58], [2.56, 4.03, 15.07], [-2.6, 6.54, 15.81], [-2.79, 5.02, 16.3], [0.73, 4.75, 16.8], [3.24, 4.75, 17.54], [-5.3, 5.02, 18.03], [0.19, 1.53, 18.52], [0.05, 4.03, 19.27], [-0.14, 2.51, 19.76], [-1.92, 7.13, 20.17], [0.92, 2.27, 20.98], [-2.84, 7.5, 21.44], [2.92, 4.01, 21.81], [-2.49, 6.56, 22.72], [-2.68, 5.09, 23.39], [0.98, 4.19, 23.33], [3.49, 4.9, 24.27], [-0.08, 0.73, 25.05], [-0.19, 2.37, 24.9], [0.45, 7.1, 7.02], [1.63, 7.49, 7.88], [-2.53, 3.94, 8.16], [2.46, 6.5, 8.84], [2.25, 4.99, 9.37], [-4.27, 4.74, 9.9], [-1.76, 4.74, 10.59], [-0.26, 5.02, 11.12], [-0.09, 6.55, 11.61], [-0.22, 9.05, 12.36], [-0.41, 7.53, 12.85], [-1.65, 2.24, 13.34], [0.59, 7.26, 14.09], [-2.65, 2.51, 14.58], [-2.46, 4.03, 15.07], [2.43, 6.54, 15.81], [2.24, 5.02, 16.3], [-4.3, 4.75, 16.8], [-1.79, 4.75, 17.54], [-0.27, 5.02, 18.03], [-0.09, 6.54, 18.52], [-0.22, 9.05, 19.27], [-0.41, 7.53, 19.76], [-1.64, 2.35, 20.36], [0.56, 7.24, 20.99], [2.03, 7.55, 21.55], [-2.75, 4.01, 22.18], [2.3, 6.47, 22.71], [2.41, 4.9, 23.07], [-3.99, 5.17, 24.35], [-1.45, 4.67, 24.35], [0.04, 4.0, 24.66], [0.71, 4.84, 25.8], [-3.33, 5.26, 46.26], [3.91, 5.55, 46.64], [1.22, 8.08, 45.94], [-1.22, 3.25, 45.79], [1.29, 8.02, 43.77], [-3.9, 5.8, 43.54], [-1.17, 3.21, 43.49], [3.41, 6.01, 43.14], [-1.22, 3.26, 41.16], [0.76, 8.52, 40.86], [3.41, 6.01, 40.86], [0.92, 1.23, 40.57], [3.44, 5.98, 38.55], [-1.7, 3.72, 38.26], [0.95, 1.21, 38.26], [0.28, 8.97, 37.96], [0.98, 1.18, 35.95], [2.96, 6.44, 35.66], [0.31, 8.95, 35.65], [-2.19, 4.17, 35.36], [0.34, 8.92, 33.35], [0.5, 1.64, 33.05], [-2.16, 4.14, 33.05], [2.47, 6.89, 32.76], [-2.17, 4.14, 30.76], [-0.15, 9.32, 30.3], [2.43, 6.92, 30.41], [-0.01, 2.08, 30.08], [2.49, 6.97, 28.1], [-0.77, 7.34, 26.01], [1.98, 4.8, 27.71], [-0.16, 0.3, 26.59], [-0.96, 7.77, 46.26], [1.53, 3.04, 46.64], [-1.15, 5.57, 45.94], [1.16, 5.76, 45.79], [-1.08, 5.51, 43.77], [-1.52, 8.31, 43.54], [1.2, 5.72, 43.49], [1.04, 3.5, 43.14], [1.15, 5.77, 41.16], [-1.61, 6.01, 40.86], [1.04, 3.5, 40.86], [3.29, 3.74, 40.57], [1.07, 3.48, 38.55], [0.67, 6.23, 38.26], [3.32, 3.71, 38.26], [-2.1, 6.47, 37.96], [3.35, 3.69, 35.95], [0.58, 3.93, 35.66], [-2.07, 6.44, 35.65], [0.19, 6.68, 35.36], [-2.04, 6.41, 33.35], [2.87, 4.15, 33.05], [0.22, 6.65, 33.05], [0.1, 4.38, 32.76], [0.24, 6.65, 30.8], [-2.45, 6.9, 30.18], [0.07, 4.43, 30.5], [2.3, 4.69, 29.97], [-0.09, 4.41, 28.29], [-2.62, 4.64, 27.29], [-0.04, 2.28, 27.93], [2.14, 2.59, 27.53]], "largest_force_eV_per_A": 0.046}, "notes_on_the_results": {"warnings": ["In the slab of RbDyO₂, the elements' potentials have shifted from the bulk's by amounts that differ by 0.27 eV, and their mean places its edges.", "The joined cell has rearranged, moving an atom of O in SiO₂ by 1.9 Å and an atom of Rb in RbDyO₂ by 1.9 Å, and another search could end elsewhere.", "The crystals have begun to react or mix, and the values include that. These atoms have lost at least half of their shortest bonds to their own crystal, and are bonded to the other: 1 Rb of RbDyO₂ (from O to O).", "Alone, the slab of SiO₂ has rearranged, moving an atom of O by 2.7 Å. Its bare levels are that slab's, and the work is measured against it.", "The method joins the film to the table's slab again only where under 0.5 J/m² of work is left, so this joined cell is the search's own, and may not be the lowest. A lower one would have a higher work, and could have another line-up and dipole.", "The comparison with measurements had each search's own bare slabs and joined cell, so it doesn't test a work that is found this way."]}, "run_times": ["structure search with the learned potential PET-MAD and D3 (130 atoms): 367 s on 16 vCPUs (Intel Xeon).", "r²SCAN+rVV10 potentials and edges of a bulk crystal in our DFT code, 2 runs (4 to 6 atoms): 6 s each on 16 vCPUs (AMD EPYC).", "HSE06 band edges of a bulk crystal in our DFT code (6 atoms): 8 s on 16 vCPUs (AMD EPYC).", "HSE06 band edges of a bulk crystal in our DFT code (4 atoms): 16 s on 16 vCPUs (AMD EPYC).", "r²SCAN+rVV10 relaxation of a slab in our DFT code, 3 runs (64 to 130 atoms): 32 to 201 s each on 16 vCPUs (AMD EPYC, Intel Xeon).", "r²SCAN+rVV10 single point of a slab in our DFT code, 3 runs (64 to 130 atoms): 25 to 228 s each on 16 vCPUs (AMD EPYC, Intel Xeon).", "r²SCAN+rVV10 single point of the table's slab in our DFT code (66 atoms): 62 s on 16 vCPUs (Intel Xeon).", "HSE06 band edges of SiO₂, at listed points and over the zone, in our DFT code (6 atoms): 9 s on 16 vCPUs (AMD EPYC).", "HSE06 band edges of RbDyO₂, at listed points and over the zone, in our DFT code (4 atoms): 9 s on 16 vCPUs (Intel Xeon)."]}